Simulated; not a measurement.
{"material": "P2₁2₁2₁ BaSiO₃(001) on Fm-3m NaF(100)", "family": "junctions of semiconductors and insulators", "design": {"substrate": "NaF", "film": "BaSiO3", "fit": 1}, "method": "One abrupt interface between two stoichiometric slabs in vacuum, at 0 K, with the film strained to the substrate. Indices are on the axes of each space group's standard setting. Each crystal was relaxed beforehand in r²SCAN+rVV10 in VASP. The learned potential PET-MAD ranked its faces and endings, and with D3 chose the arrangement, and but for magnetic metals and some other magnets set the film's thinning and inner displacements and each slab's far face, which DFT holds as they are. r²SCAN+rVV10 in our DFT code (PAW, 480 eV, dipole correction) relaxed up to 6 Å on each side of the interface, and the same atoms of each slab alone, for up to three pairs of endings. The values are those of the pair with the highest work of separation less the cost of its two cuts, which is the potential's less what the bare slabs gain in DFT. Band edges are those of the unstrained bulk crystals in HSE06, plus any spin–orbit shift from r²SCAN in VASP, lined up by the atoms' potentials in each slab's middle, and followed to the interface along any field there.", "check_against_measurements": {"summary": "The valence offsets were compared with published measurements on 103 pairs, whatever face was measured, and the conduction offsets on 40, many of them derived from measured gaps. They were 0.91 and 0.93 eV off (root mean square). Half of the valence offsets were within 0.38 eV, but 19 missed by over 1 eV, and the worst by 3.9 eV. Sorted afterwards, those with a face that is said to be made neutral by a partly filled plane, or with a warning of a field, did no better than predicting no change, and those with a gap of over 6 eV were about 1.2 eV off. The work and the dipole are unchecked. About a fifth of the library was added after this comparison: most of its magnets, ordered alloys and semimetals, every crystal of over 24 atoms, and those with Pr, Nd or a noble gas.", "properties": {"valence offset": {"bar": "missed, with a mean error in a change of 0.92 eV, against a bar of 0.35 and 1.76 for predicting no change", "least_change_taken_as_resolved": "0.95 eV"}, "conduction offset": {"bar": "missed, with a mean error in a change of 0.70 eV, against a bar of 0.35 and 1.42 for predicting no change", "least_change_taken_as_resolved": "0.95 eV"}}}, "known_limit": "Our DFT code often warns that a k-mesh, which is shifted off Γ, lacks the crystal's symmetry. For 107 bulk crystals with that warning, the HSE06 gaps were within 0.1 eV of VASP's. Its effect on the slabs is untested.", "warnings": ["Nothing tests how far the two crystals would react in time, or whether this interface could be grown. Other faces, endings or oxygen contents can give very different values."], "substrate": {"formula": "NaF", "space_group": "Fm-3m", "lattice_lengths_A": [4.546, 4.546, 4.546], "face": "(100)", "cells_in_the_ending": 1, "outer_planes_before_relaxing": "NaF, NaF at 2.3 Å", "on_the_relaxed_bare_face": "each element's outermost atom lies at a depth of 0.0 Å for F and 0.0 Å for Na", "hse06_gap_eV": 8.84, "r2scan_rvv10_gap_without_spin_orbit_coupling_eV": 7.39, "spin_orbit_coupling_included": false, "bare_ionisation_energy_eV": 8.34, "bare_electron_affinity_eV": -0.49}, "film": {"formula": "BaSiO3", "space_group": "P2_12_12_1", "lattice_lengths_A": [4.569, 5.577, 12.419], "face": "(001)", "cells_in_the_ending": 1, "outer_planes_before_relaxing": "O, Ba at 0.3 Å, SiO at 1.0 Å, O at 1.5 Å", "on_the_relaxed_bare_face": "each element's outermost atom lies at a depth of 0.0 Å for O, 0.3 Å for Ba and 1.0 Å for Si", "note": "The lattice lengths are the unstrained crystal's, and the bare levels the strained film's.", "hse06_gap_eV": 6.46, "r2scan_rvv10_gap_without_spin_orbit_coupling_eV": 5.34, "spin_orbit_coupling_included": true, "bare_ionisation_energy_eV": 6.4, "bare_electron_affinity_eV": -0.06}, "fit": "4 cells of BaSiO₃(001) on 10 of NaF(100), with [100] along [001], in 103.3 Å² and 280 atoms; the film is strained by +1.9% and −0.5% in the plane and −0.4% along its normal", "values": {"valence_offset_eV": 2.07, "conduction_offset_eV": -0.31, "work_of_separation_J_per_m2": 0.41, "shortest_distance_across_A": 2.37, "interface_dipole_eV": 0.13, "alignment": "straddling (type I), with the lower conduction edge in BaSiO₃ and the higher valence edge in BaSiO₃"}, "standard_errors": {}, "definitions": {"valence_offset_eV": "The film's valence edge less the substrate's.", "conduction_offset_eV": "The film's conduction edge less the substrate's.", "work_of_separation_J_per_m2": "The energy to part the interface into two relaxed slabs, with the film still strained.", "shortest_distance_across_A": "The shortest distance between an atom of the substrate and one of the film.", "interface_dipole_eV": "How far joining raises the film's levels against the substrate's, from where a common vacuum level puts them."}, "search": ["the learned potential PET-MAD, with D3's dispersion, relaxed 32 placings, and has a work of separation of 0.55 J/m² for this one", "NaF ends, before relaxing and in one cell of its face, in NaF, NaF at 2.3 Å", "BaSiO₃ ends, before relaxing and in one cell of its face, in O, Ba at 0.3 Å, SiO at 1.0 Å, O at 1.5 Å", "BaSiO₃ is chiral, and the search may have laid it in either hand"], "other_endings": [], "bonding": "shortest distance across 2.37 Å (O–Na, the film's atom first); contacts within 1.17 times their covalent radii and 0.7 Å of both atoms' shortest: O–Na 3.9 per nm² at 2.37–2.45 Å, Ba–F 5.8 per nm² at 2.74–2.98 Å, Ba–Na 3.9 per nm² at 3.20–3.27 Å", "structure": {"cell_A": [[3.214, 3.214, 0.0], [-16.072, 16.072, 0.0], [0.0, 0.0, 48.0]], "symbols": "Na F Na F Na F Na F Na F Na F Na F Na F Na F Na F Na F Na F Na F Na F Na F Na F Na F Na F Na F Na F Na F Na F Na F Na F Na F Na F Na F Na F Na F Na F Na F Na F Na F Na F Na F Na F Na F Na F Na F Na F Na F Na F Na F Na F Na F Na F Na F Na F Na F Na F Na F Na F Na F Na F Na F Na F Na F Na F Na F Na F Na F Na F Na F Na F Na F Na F Na F Na F Na F Na F Na F Na F Na F Na F Na F Na F Na F Na F Na F Na F O Ba O Si O O Si O Ba O O Ba O Si O O Si O Ba O O Ba O Si O O Si O Ba O O Ba O Si O O Si O Ba O O Ba O Si O O Si O Ba O O Ba O Si O O Si O Ba O O Ba O Si O O Si O Ba O O Ba O Si O O Si O Ba O O Ba O Si O O Si O Ba O O Ba O Si O O Si O Ba O O Ba O Si O O Si O Ba O O Ba O Si O O Si O Ba O", "substrate_atoms": 160, "positions_from_the_learned_potential_A": [[-11.25, 14.46, 6.68], [-12.86, 12.86, 6.65], [-12.85, 12.86, 8.96], [-11.24, 14.47, 8.96], [-11.25, 14.46, 11.25], [-12.86, 16.07, 11.25], [-12.86, 12.86, 13.52], [-11.25, 14.46, 13.52], [-11.25, 14.46, 15.8], [-9.64, 12.86, 15.8], [-12.84, 12.87, 18.07], [-11.24, 14.48, 18.1], [-11.23, 14.48, 20.4], [-12.84, 12.88, 20.35], [-9.73, 16.13, 22.53], [-11.19, 14.4, 22.85], [-11.25, 17.68, 6.68], [-12.86, 16.07, 6.65], [-12.85, 16.07, 8.96], [-14.46, 14.47, 8.96], [-11.25, 17.68, 11.25], [3.21, 3.21, 11.25], [-12.86, 16.07, 13.52], [-11.25, 17.68, 13.52], [-11.25, 17.68, 15.8], [-9.64, 16.07, 15.8], [-12.85, 16.08, 18.09], [-14.46, 14.47, 18.08], [-14.45, 14.49, 20.33], [-12.83, 16.1, 20.45], [-12.75, 16.12, 22.88], [-14.4, 14.57, 22.56], [-8.04, 11.25, 6.68], [-9.64, 9.64, 6.65], [-9.64, 9.65, 8.96], [-8.03, 11.25, 8.96], [-8.04, 11.25, 11.25], [-9.64, 12.86, 11.25], [-6.43, 12.86, 13.52], [-8.04, 11.25, 13.52], [-8.04, 11.25, 15.8], [-6.43, 9.64, 15.8], [-9.62, 9.67, 18.08], [-8.02, 11.28, 18.08], [-7.99, 11.3, 20.34], [-9.6, 9.7, 20.41], [-9.63, 9.77, 22.71], [-7.89, 11.23, 22.59], [-8.04, 14.46, 6.68], [-9.64, 12.86, 6.65], [-9.64, 12.86, 8.96], [-11.24, 11.25, 8.96], [-8.04, 14.46, 11.25], [-9.64, 16.07, 11.25], [-9.64, 12.86, 13.52], [-8.04, 14.46, 13.52], [-8.04, 14.46, 15.8], [-6.43, 12.86, 15.8], [-9.61, 12.9, 18.09], [-11.21, 11.29, 18.1], [-11.16, 11.35, 20.37], [-9.55, 12.95, 20.42], [-9.3, 12.97, 22.72], [-11.11, 11.55, 22.71], [-4.82, 8.03, 6.68], [-6.43, 6.43, 6.65], [-6.42, 6.43, 8.96], [-4.81, 8.04, 8.96], [-4.82, 8.04, 11.25], [-6.43, 9.64, 11.25], [-6.43, 6.43, 13.52], [-4.82, 8.04, 13.52], [-4.82, 8.04, 15.8], [-3.21, 6.43, 15.8], [-3.22, 9.63, 18.08], [-4.83, 8.02, 18.07], [-4.86, 8.01, 20.31], [-3.25, 9.61, 20.43], [-3.3, 9.53, 22.83], [-4.95, 7.97, 22.52], [-4.82, 11.25, 6.68], [-6.43, 9.64, 6.65], [-6.42, 9.65, 8.96], [-8.03, 8.04, 8.96], [-4.82, 11.25, 11.25], [-6.43, 12.86, 11.25], [-6.43, 9.64, 13.52], [-4.82, 11.25, 13.52], [-4.82, 11.25, 15.8], [-3.21, 9.64, 15.8], [-6.41, 9.67, 18.05], [-8.01, 8.06, 18.09], [-7.97, 8.1, 20.37], [-6.37, 9.7, 20.31], [-6.24, 9.77, 22.49], [-7.93, 8.22, 22.81], [-1.61, 4.82, 6.68], [-3.21, 3.21, 6.65], [-3.21, 3.22, 8.96], [-1.6, 4.83, 8.96], [-1.61, 4.82, 11.25], [-3.21, 6.43, 11.25], [-3.21, 3.21, 13.52], [-1.61, 4.82, 13.52], [-1.61, 4.82, 15.8], [-0.0, 3.21, 15.8], [-0.04, 6.39, 18.09], [-1.64, 4.78, 18.1], [-1.71, 4.73, 20.37], [-0.1, 6.33, 20.42], [-0.15, 6.1, 22.69], [-1.95, 4.69, 22.69], [-1.61, 8.03, 6.68], [-3.21, 6.43, 6.65], [-3.21, 6.43, 8.96], [-4.81, 4.83, 8.96], [-1.61, 8.04, 11.25], [-3.21, 9.64, 11.25], [-3.21, 6.43, 13.52], [-1.61, 8.04, 13.52], [-1.61, 8.04, 15.8], [-3.21, 3.21, 15.8], [-3.23, 6.41, 18.07], [-1.62, 8.02, 18.1], [-1.63, 8.01, 20.4], [-3.24, 6.41, 20.35], [-3.3, 6.52, 22.54], [-1.57, 7.98, 22.86], [-14.46, 17.68, 6.68], [-16.07, 16.07, 6.65], [-16.07, 16.07, 8.96], [-14.46, 17.68, 8.96], [1.61, 1.61, 11.25], [0.0, 3.21, 11.25], [0.0, 0.0, 13.52], [1.61, 1.61, 13.52], [1.61, 1.61, 15.8], [-12.86, 16.07, 15.8], [3.19, 3.2, 18.06], [1.58, 1.59, 18.1], [1.54, 1.55, 20.38], [3.15, 3.16, 20.32], [-12.99, 19.1, 22.49], [1.42, 1.5, 22.81], [1.61, 4.82, 6.68], [0.0, 3.21, 6.65], [0.01, 3.22, 8.96], [-1.6, 1.61, 8.96], [-1.61, 1.61, 11.25], [0.0, 6.43, 11.25], [-0.0, 3.21, 13.52], [1.61, 4.82, 13.52], [-1.61, 1.61, 15.8], [3.21, 3.21, 15.8], [-0.02, 3.19, 18.1], [1.58, 4.81, 18.1], [1.56, 4.78, 20.38], [-0.05, 3.18, 20.46], [-0.12, 3.25, 22.83], [1.64, 4.71, 22.66], [-12.85, 14.35, 41.35], [-10.1, 14.93, 41.07], [-10.75, 12.26, 40.62], [-13.46, 15.39, 40.33], [-12.26, 16.51, 39.95], [-13.65, 14.69, 38.81], [-11.47, 16.64, 38.5], [-10.56, 15.32, 38.29], [-11.16, 12.78, 37.64], [-12.43, 17.11, 37.3], [-12.09, 13.46, 35.29], [-11.73, 16.25, 34.96], [-14.26, 15.68, 34.4], [-11.56, 12.52, 34.12], [-9.56, 14.66, 33.75], [-11.43, 13.3, 32.66], [-10.36, 14.52, 32.29], [-11.25, 15.82, 32.02], [-13.87, 15.15, 31.45], [-9.39, 14.02, 31.12], [-13.02, 14.44, 29.11], [-10.13, 14.9, 28.77], [-10.81, 12.29, 28.16], [-13.51, 15.43, 27.95], [-12.25, 16.46, 27.63], [-13.68, 14.66, 26.48], [-11.52, 16.62, 26.13], [-10.58, 15.33, 25.9], [-11.21, 12.79, 25.29], [-12.56, 17.11, 25.04], [-8.83, 10.33, 41.35], [-6.09, 10.91, 41.07], [-6.73, 8.24, 40.62], [-9.44, 11.38, 40.33], [-8.25, 12.49, 39.95], [-9.63, 10.67, 38.81], [-7.45, 12.62, 38.5], [-6.55, 11.31, 38.29], [-7.14, 8.76, 37.64], [-8.41, 13.09, 37.3], [-8.07, 9.44, 35.29], [-7.71, 12.23, 34.96], [-10.24, 11.66, 34.4], [-7.54, 8.5, 34.12], [-5.55, 10.64, 33.75], [-7.41, 9.28, 32.66], [-6.34, 10.5, 32.29], [-7.23, 11.8, 32.02], [-9.85, 11.13, 31.45], [-5.37, 10.0, 31.12], [-9.01, 10.42, 29.09], [-6.1, 10.9, 28.76], [-6.74, 8.27, 28.17], [-9.5, 11.39, 27.91], [-8.25, 12.42, 27.59], [-9.66, 10.61, 26.45], [-7.52, 12.59, 26.09], [-6.59, 11.3, 25.85], [-7.19, 8.73, 25.35], [-8.54, 13.11, 24.99], [-4.81, 6.31, 41.35], [-2.07, 6.89, 41.07], [-2.71, 4.22, 40.62], [-5.42, 7.36, 40.33], [-4.23, 8.48, 39.95], [-5.62, 6.65, 38.81], [-3.43, 8.61, 38.5], [-2.53, 7.29, 38.29], [-3.12, 4.74, 37.64], [-4.39, 9.07, 37.3], [-4.05, 5.43, 35.29], [-3.69, 8.21, 34.96], [-6.22, 7.64, 34.4], [-3.53, 4.48, 34.12], [-1.53, 6.62, 33.75], [-3.39, 5.27, 32.66], [-2.32, 6.48, 32.29], [-3.21, 7.79, 32.02], [-5.83, 7.11, 31.45], [-1.35, 5.98, 31.12], [-4.91, 6.45, 29.13], [-2.04, 6.9, 28.76], [-2.72, 4.3, 28.1], [-5.41, 7.4, 27.94], [-4.18, 8.47, 27.61], [-5.51, 6.59, 26.5], [-3.42, 8.62, 26.12], [-2.57, 7.29, 25.87], [-3.13, 4.78, 25.28], [-4.39, 9.25, 25.03], [-0.79, 2.29, 41.35], [1.95, 2.87, 41.07], [-14.77, 16.28, 40.62], [-1.41, 3.34, 40.33], [-0.21, 4.46, 39.95], [-1.6, 2.63, 38.81], [0.58, 4.59, 38.5], [1.49, 3.27, 38.29], [-15.18, 16.8, 37.64], [-0.38, 5.05, 37.3], [-0.04, 1.41, 35.29], [0.33, 4.2, 34.96], [-2.2, 3.62, 34.4], [-15.58, 16.53, 34.12], [2.49, 2.6, 33.75], [0.62, 1.25, 32.66], [1.7, 2.47, 32.29], [0.81, 3.77, 32.02], [-1.81, 3.09, 31.45], [-13.41, 18.04, 31.12], [-0.92, 2.47, 29.1], [1.94, 2.89, 28.78], [-14.81, 16.34, 28.21], [-1.4, 3.42, 27.89], [-0.16, 4.48, 27.56], [-1.49, 2.6, 26.45], [0.6, 4.62, 26.07], [1.46, 3.29, 25.84], [-15.18, 16.84, 25.34], [-0.37, 5.21, 24.97]], "relaxed_positions_A": [[-11.25, 14.46, 6.68], [-12.86, 12.86, 6.65], [-12.85, 12.86, 8.96], [-11.24, 14.47, 8.96], [-11.25, 14.46, 11.25], [-12.86, 16.07, 11.25], [-12.86, 12.86, 13.52], [-11.25, 14.46, 13.52], [-11.25, 14.46, 15.8], [-9.64, 12.86, 15.8], [-12.84, 12.87, 18.08], [-11.24, 14.48, 18.1], [-11.23, 14.48, 20.41], [-12.84, 12.88, 20.34], [-9.72, 16.13, 22.54], [-11.19, 14.4, 22.82], [-11.25, 17.68, 6.68], [-12.86, 16.07, 6.65], [-12.85, 16.07, 8.96], [-14.46, 14.47, 8.96], [-11.25, 17.68, 11.25], [3.21, 3.21, 11.25], [-12.86, 16.07, 13.52], [-11.25, 17.68, 13.52], [-11.25, 17.68, 15.8], [-9.64, 16.07, 15.8], [-12.85, 16.08, 18.1], [-14.46, 14.47, 18.07], [-14.44, 14.49, 20.33], [-12.83, 16.1, 20.42], [-12.75, 16.12, 22.9], [-14.39, 14.56, 22.54], [-8.04, 11.25, 6.68], [-9.64, 9.64, 6.65], [-9.64, 9.65, 8.96], [-8.03, 11.25, 8.96], [-8.04, 11.25, 11.25], [-9.64, 12.86, 11.25], [-6.43, 12.86, 13.52], [-8.04, 11.25, 13.52], [-8.04, 11.25, 15.8], [-6.43, 9.64, 15.8], [-9.62, 9.67, 18.09], [-8.02, 11.28, 18.08], [-7.99, 11.3, 20.35], [-9.6, 9.7, 20.4], [-9.64, 9.76, 22.74], [-7.9, 11.23, 22.58], [-8.04, 14.46, 6.68], [-9.64, 12.86, 6.65], [-9.64, 12.86, 8.96], [-11.24, 11.25, 8.96], [-8.04, 14.46, 11.25], [-9.64, 16.07, 11.25], [-9.64, 12.86, 13.52], [-8.04, 14.46, 13.52], [-8.04, 14.46, 15.8], [-6.43, 12.86, 15.8], [-9.61, 12.9, 18.1], [-11.21, 11.29, 18.09], [-11.16, 11.35, 20.38], [-9.55, 12.95, 20.4], [-9.32, 12.97, 22.73], [-11.12, 11.55, 22.69], [-4.82, 8.03, 6.68], [-6.43, 6.43, 6.65], [-6.42, 6.43, 8.96], [-4.81, 8.04, 8.96], [-4.82, 8.04, 11.25], [-6.43, 9.64, 11.25], [-6.43, 6.43, 13.52], [-4.82, 8.04, 13.52], [-4.82, 8.04, 15.8], [-3.21, 6.43, 15.8], [-3.22, 9.63, 18.09], [-4.83, 8.02, 18.06], [-4.86, 8.01, 20.31], [-3.25, 9.61, 20.4], [-3.3, 9.54, 22.85], [-4.95, 7.96, 22.5], [-4.82, 11.25, 6.68], [-6.43, 9.64, 6.65], [-6.42, 9.65, 8.96], [-8.03, 8.04, 8.96], [-4.82, 11.25, 11.25], [-6.43, 12.86, 11.25], [-6.43, 9.64, 13.52], [-4.82, 11.25, 13.52], [-4.82, 11.25, 15.8], [-3.21, 9.64, 15.8], [-6.41, 9.67, 18.06], [-8.01, 8.06, 18.09], [-7.97, 8.1, 20.39], [-6.37, 9.7, 20.31], [-6.24, 9.77, 22.51], [-7.93, 8.22, 22.8], [-1.61, 4.82, 6.68], [-3.21, 3.21, 6.65], [-3.21, 3.22, 8.96], [-1.6, 4.83, 8.96], [-1.61, 4.82, 11.25], [-3.21, 6.43, 11.25], [-3.21, 3.21, 13.52], [-1.61, 4.82, 13.52], [-1.61, 4.82, 15.8], [0.0, 3.21, 15.8], [-0.04, 6.39, 18.1], [-1.64, 4.78, 18.09], [-1.71, 4.73, 20.39], [-0.1, 6.33, 20.4], [-0.15, 6.11, 22.71], [-1.94, 4.7, 22.67], [-1.61, 8.03, 6.68], [-3.21, 6.43, 6.65], [-3.21, 6.43, 8.96], [-4.81, 4.83, 8.96], [-1.61, 8.04, 11.25], [-3.21, 9.64, 11.25], [-3.21, 6.43, 13.52], [-1.61, 8.04, 13.52], [-1.61, 8.04, 15.8], [-3.21, 3.21, 15.8], [-3.22, 6.41, 18.08], [-1.62, 8.02, 18.1], [-1.63, 8.01, 20.41], [-3.24, 6.41, 20.34], [-3.3, 6.51, 22.56], [-1.58, 7.99, 22.83], [-14.46, 17.68, 6.68], [-16.07, 16.07, 6.65], [-16.07, 16.07, 8.96], [-14.46, 17.68, 8.96], [1.61, 1.61, 11.25], [0.0, 3.21, 11.25], [0.0, 0.0, 13.52], [1.61, 1.61, 13.52], [1.61, 1.61, 15.8], [-12.86, 16.07, 15.8], [3.19, 3.2, 18.07], [1.58, 1.59, 18.1], [1.54, 1.55, 20.41], [3.15, 3.16, 20.32], [-12.99, 19.1, 22.51], [1.42, 1.5, 22.8], [1.61, 4.82, 6.68], [0.0, 3.21, 6.65], [0.01, 3.22, 8.96], [-1.6, 1.61, 8.96], [-1.61, 1.61, 11.25], [0.0, 6.43, 11.25], [0.0, 3.21, 13.52], [1.61, 4.82, 13.52], [-1.61, 1.61, 15.8], [3.21, 3.21, 15.8], [-0.02, 3.19, 18.11], [1.58, 4.81, 18.09], [1.56, 4.78, 20.39], [-0.05, 3.18, 20.44], [-0.12, 3.25, 22.87], [1.64, 4.71, 22.65], [-12.84, 14.34, 41.36], [-10.1, 14.91, 41.07], [-10.75, 12.25, 40.62], [-13.46, 15.38, 40.33], [-12.26, 16.5, 39.95], [-13.65, 14.68, 38.81], [-11.47, 16.63, 38.5], [-10.56, 15.31, 38.29], [-11.16, 12.77, 37.65], [-12.43, 17.1, 37.31], [-12.09, 13.45, 35.3], [-11.72, 16.24, 34.97], [-14.25, 15.66, 34.4], [-11.56, 12.5, 34.12], [-9.56, 14.64, 33.75], [-11.43, 13.29, 32.66], [-10.35, 14.51, 32.29], [-11.24, 15.81, 32.02], [-13.86, 15.14, 31.45], [-9.39, 14.01, 31.12], [-13.0, 14.44, 29.11], [-10.13, 14.91, 28.78], [-10.81, 12.29, 28.16], [-13.5, 15.43, 27.95], [-12.25, 16.46, 27.63], [-13.67, 14.67, 26.48], [-11.51, 16.63, 26.13], [-10.58, 15.34, 25.89], [-11.21, 12.78, 25.32], [-12.55, 17.12, 25.03], [-8.82, 10.32, 41.36], [-6.08, 10.9, 41.07], [-6.73, 8.23, 40.62], [-9.44, 11.36, 40.33], [-8.24, 12.48, 39.95], [-9.63, 10.66, 38.81], [-7.45, 12.61, 38.5], [-6.54, 11.29, 38.29], [-7.14, 8.75, 37.65], [-8.41, 13.08, 37.31], [-8.07, 9.43, 35.3], [-7.71, 12.22, 34.97], [-10.23, 11.65, 34.4], [-7.54, 8.49, 34.12], [-5.54, 10.62, 33.75], [-7.41, 9.27, 32.66], [-6.33, 10.49, 32.29], [-7.22, 11.79, 32.02], [-9.84, 11.12, 31.45], [-5.37, 9.99, 31.12], [-9.0, 10.41, 29.09], [-6.1, 10.9, 28.78], [-6.75, 8.27, 28.18], [-9.5, 11.38, 27.92], [-8.25, 12.42, 27.59], [-9.65, 10.61, 26.45], [-7.51, 12.58, 26.09], [-6.59, 11.29, 25.85], [-7.2, 8.73, 25.39], [-8.53, 13.11, 24.99], [-4.81, 6.3, 41.36], [-2.06, 6.88, 41.07], [-2.71, 4.21, 40.62], [-5.42, 7.35, 40.33], [-4.23, 8.46, 39.95], [-5.61, 6.64, 38.81], [-3.43, 8.59, 38.5], [-2.52, 7.28, 38.29], [-3.12, 4.73, 37.65], [-4.39, 9.06, 37.31], [-4.05, 5.41, 35.3], [-3.69, 8.2, 34.97], [-6.22, 7.63, 34.4], [-3.52, 4.47, 34.12], [-1.53, 6.61, 33.75], [-3.39, 5.25, 32.66], [-2.32, 6.47, 32.29], [-3.21, 7.77, 32.02], [-5.83, 7.1, 31.45], [-1.35, 5.97, 31.12], [-4.9, 6.44, 29.12], [-2.04, 6.91, 28.77], [-2.72, 4.3, 28.11], [-5.41, 7.4, 27.95], [-4.19, 8.47, 27.61], [-5.52, 6.6, 26.49], [-3.42, 8.62, 26.12], [-2.56, 7.29, 25.86], [-3.14, 4.78, 25.31], [-4.39, 9.24, 25.02], [-0.79, 2.28, 41.36], [1.95, 2.86, 41.07], [-14.76, 16.26, 40.62], [-1.4, 3.33, 40.33], [-0.21, 4.45, 39.95], [-1.59, 2.62, 38.81], [0.59, 4.58, 38.5], [1.49, 3.26, 38.29], [-15.17, 16.78, 37.65], [-0.37, 5.04, 37.31], [-0.03, 1.4, 35.3], [0.33, 4.18, 34.97], [-2.2, 3.61, 34.4], [-15.58, 16.52, 34.12], [2.49, 2.59, 33.75], [0.63, 1.24, 32.66], [1.7, 2.45, 32.29], [0.81, 3.76, 32.02], [-1.81, 3.08, 31.45], [-13.41, 18.02, 31.12], [-0.91, 2.46, 29.09], [1.94, 2.9, 28.8], [-14.8, 16.34, 28.21], [-1.39, 3.42, 27.9], [-0.16, 4.47, 27.56], [-1.5, 2.61, 26.45], [0.61, 4.62, 26.07], [1.47, 3.29, 25.83], [-15.18, 16.85, 25.39], [-0.37, 5.2, 24.96]], "largest_force_eV_per_A": 0.051}, "run_times": ["structure search with the learned potential PET-MAD and D3 (280 atoms): 736 s on 16 vCPUs (AMD EPYC).", "r²SCAN+rVV10 potentials and edges of a bulk crystal in our DFT code, 2 runs (2 to 20 atoms): 4 to 14 s each on 16 vCPUs (AMD EPYC).", "HSE06 band edges of a bulk crystal in our DFT code, 2 runs (2 to 20 atoms): 6 to 12 s each on 16 vCPUs (AMD EPYC).", "r²SCAN+rVV10 relaxation of a slab in our DFT code, 3 runs (120 to 280 atoms): 188 to 2,851 s each on 16 vCPUs (Intel Xeon).", "r²SCAN+rVV10 single point of a slab in our DFT code (280 atoms): 423 s on 60 vCPUs (Intel Xeon).", "r²SCAN+rVV10 single point of a slab in our DFT code, 2 runs (120 to 160 atoms): 121 to 295 s each on 16 vCPUs (Intel Xeon)."]}